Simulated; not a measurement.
{"material": "I4/mcm KN₃(100) on I4₁/a NbO₂(100)", "family": "junctions of semiconductors and insulators", "design": {"substrate": "NbO2", "film": "KN3", "fit": 1}, "method": "One abrupt interface between two stoichiometric slabs in vacuum, at 0 K, with the film strained to the substrate. Indices are on the axes of each space group's standard setting. Each crystal was relaxed beforehand in r²SCAN+rVV10 in VASP. The learned potential PET-MAD ranked its faces and endings, and with D3 chose the arrangement, and but for magnetic metals and some other magnets set the film's thinning and inner displacements and each slab's far face, which DFT holds as they are. r²SCAN+rVV10 in our DFT code (PAW, 480 eV, dipole correction) relaxed up to 6 Å on each side of the interface, and the same atoms of each slab alone, for up to three pairs of endings. The values are those of the pair with the highest work of separation less the cost of its two cuts, which is the potential's less what the bare slabs gain in DFT. Band edges are those of the unstrained bulk crystals in HSE06, plus any spin–orbit shift from r²SCAN in VASP, lined up by the atoms' potentials in each slab's middle, and followed to the interface along any field there.", "check_against_measurements": {"summary": "The valence offsets were compared with published measurements on 103 pairs, whatever face was measured, and the conduction offsets on 40, many of them derived from measured gaps. They were 0.91 and 0.93 eV off (root mean square). Half of the valence offsets were within 0.38 eV, but 19 missed by over 1 eV, and the worst by 3.9 eV. Sorted afterwards, those with a face that is said to be made neutral by a partly filled plane, or with a warning of a field, did no better than predicting no change, and those with a gap of over 6 eV were about 1.2 eV off. The work and the dipole are unchecked. About a fifth of the library was added after this comparison: most of its magnets, ordered alloys and semimetals, every crystal of over 24 atoms, and those with Pr, Nd or a noble gas.", "properties": {"valence offset": {"bar": "missed, with a mean error in a change of 0.92 eV, against a bar of 0.35 and 1.76 for predicting no change", "least_change_taken_as_resolved": "0.95 eV"}, "conduction offset": {"bar": "missed, with a mean error in a change of 0.70 eV, against a bar of 0.35 and 1.42 for predicting no change", "least_change_taken_as_resolved": "0.95 eV"}}}, "known_limit": "Our DFT code often warns that a k-mesh, which is shifted off Γ, lacks the crystal's symmetry. For 107 bulk crystals with that warning, the HSE06 gaps were within 0.1 eV of VASP's. Its effect on the slabs is untested.", "warnings": ["Only those faces of NbO₂ that have small cells were tried, so it may have one of lower energy.", "Nothing tests how far the two crystals would react in time, or whether this interface could be grown. Other faces, endings or oxygen contents can give very different values."], "caution": "Some of these results are doubtful; see the notes after them.", "substrate": {"formula": "NbO2", "space_group": "I4_1/a", "lattice_lengths_A": [13.685, 13.685, 5.986], "face": "(100)", "cells_in_the_ending": 1, "outer_planes_before_relaxing": "O₄, Nb₈O₈ at 1.5 Å, O₄ at 3.0 Å", "on_the_relaxed_bare_face": "each element's outermost atom lies at a depth of 0.0 Å for O and 1.1 Å for Nb", "hse06_gap_eV": 1.52, "r2scan_rvv10_gap_without_spin_orbit_coupling_eV": 0.72, "spin_orbit_coupling_included": true, "bare_ionisation_energy_eV": 4.89, "bare_electron_affinity_eV": 3.37}, "film": {"formula": "KN3", "space_group": "I4/mcm", "lattice_lengths_A": [6.058, 6.058, 6.907], "face": "(100)", "cells_in_the_ending": 1, "outer_planes_before_relaxing": "N₂, K₂N₂ at 0.8 Å, N₂ at 1.7 Å", "on_the_relaxed_bare_face": "each element's outermost atom lies at a depth of 0.0 Å for N and 0.8 Å for K", "note": "The lattice lengths are the unstrained crystal's, and the bare levels the strained film's.", "hse06_gap_eV": 5.52, "r2scan_rvv10_gap_without_spin_orbit_coupling_eV": 4.62, "spin_orbit_coupling_included": false, "bare_ionisation_energy_eV": 6.28, "bare_electron_affinity_eV": 0.76}, "fit": "2 cells of KN₃(100) on 1 of NbO₂(100), with [010] along [001], in 81.9 Å² and 288 atoms; the film is strained by −0.9% and −1.2% in the plane and +0.7% along its normal", "values": {"valence_offset_eV": -1.66, "conduction_offset_eV": 2.34, "work_of_separation_J_per_m2": 0.72, "shortest_distance_across_A": 2.17, "interface_dipole_eV": -0.27, "alignment": "straddling (type I), with the lower conduction edge in NbO₂ and the higher valence edge in NbO₂"}, "standard_errors": {"work_of_separation_J_per_m2": 0.01, "valence_offset_eV": 0.04, "conduction_offset_eV": 0.04, "interface_dipole_eV": 0.04, "shortest_distance_across_A": 0.01}, "definitions": {"valence_offset_eV": "The film's valence edge less the substrate's.", "conduction_offset_eV": "The film's conduction edge less the substrate's.", "work_of_separation_J_per_m2": "The energy to part the interface into two relaxed slabs, with the film still strained.", "shortest_distance_across_A": "The shortest distance between an atom of the substrate and one of the film.", "interface_dipole_eV": "How far joining raises the film's levels against the substrate's, from where a common vacuum level puts them.", "standard_errors": "Rough allowances for tied endings, a field in a slab, charge in r²SCAN's bands or a semimetal's gap on the k-mesh. They aren't statistical, and leave out the method's own error."}, "search": ["the learned potential PET-MAD, with D3's dispersion, relaxed 32 placings of 2 pairs of endings, and has a work of separation of 0.84 J/m² for this one", "NbO₂ ends, before relaxing and in one cell of its face, in O₄, Nb₈O₈ at 1.5 Å, O₄ at 3.0 Å", "KN₃ ends, before relaxing and in one cell of its face, in N₂, K₂N₂ at 0.8 Å, N₂ at 1.7 Å"], "other_endings": ["in the same DFT with NbO₂ ending in another arrangement of the same planes, which ranks 0.04 J/m² behind: valence offset −1.74 eV, conduction offset +2.27 eV, dipole −0.36 eV and work of separation 0.69 J/m², with a bare ionisation energy of 4.90 eV for NbO₂ and N–Nb nearest across (its joined cell's furthest atom, of N, moved 1.07 Å; less sure, for next to no gap in the joined cell and states deep in a bare slab's gap)", "another pair of endings ties with the first, in this ranking or in the potential's alone, so its values could have come first"], "bonding": "shortest distance across 2.17 Å (N–Nb, the film's atom first); contacts within 1.17 times their covalent radii and 0.7 Å of both atoms' shortest: N–Nb 2.4 per nm² at 2.17–2.26 Å, K–O 7.3 per nm² at 2.69–3.06 Å", "structure": {"cell_A": [[5.986, 0.0, 0.0], [0.0, 13.685, 0.0], [0.0, 0.0, 60.48]], "symbols": "O O O O Nb Nb O O O O Nb Nb O O Nb Nb O O Nb Nb O O O O O O O O Nb Nb O O Nb Nb O O Nb Nb O O O O Nb Nb O O O O O O O O Nb Nb O O O O Nb Nb O O Nb Nb O O Nb Nb O O O O O O O O Nb Nb Nb Nb O O O O Nb Nb O O O O Nb Nb O O O O O O O O Nb Nb O O O O Nb Nb O O Nb Nb O O Nb Nb O O O O O O O O Nb Nb O O Nb Nb O O Nb Nb O O O O Nb Nb O O O O O O O O Nb Nb O O O O Nb Nb O O Nb Nb O O Nb Nb O O O O O O O O Nb Nb O O Nb Nb O O Nb Nb O O O O Nb Nb O O O O N N K K N N N N N N K K N N N N N N K K N N N N N N K K N N N N N N K K N N N N N N K K N N N N N N K K N N N N N N K K N N N N N N K K N N N N N N K K N N N N N N K K N N N N N N K K N N N N", "substrate_atoms": 192, "positions_from_the_learned_potential_A": [[5.23, 12.0, 7.9], [5.25, 5.16, 7.9], [2.25, 12.0, 7.93], [2.23, 5.16, 7.93], [2.05, 1.74, 9.39], [2.44, 8.58, 9.39], [3.79, 7.15, 8.96], [0.7, 0.31, 8.96], [0.7, 3.18, 8.99], [3.79, 10.02, 8.99], [0.72, 11.84, 9.06], [3.76, 5.0, 9.06], [3.76, 3.04, 9.09], [0.72, 9.89, 9.09], [3.75, 12.17, 9.12], [0.73, 5.33, 9.12], [0.7, 7.28, 9.05], [3.78, 0.44, 9.05], [5.09, 8.58, 9.57], [5.39, 1.74, 9.57], [2.24, 12.02, 10.53], [2.25, 5.17, 10.53], [5.24, 11.98, 10.52], [5.23, 5.14, 10.52], [2.51, 1.6, 11.19], [1.98, 8.46, 11.19], [5.17, 1.68, 11.38], [5.3, 8.52, 11.38], [2.45, 5.07, 12.58], [2.04, 11.92, 12.58], [0.72, 6.39, 12.61], [3.77, 13.23, 12.62], [3.63, 1.47, 12.79], [0.86, 8.32, 12.79], [3.72, 10.56, 12.56], [0.76, 3.72, 12.56], [0.95, 1.76, 12.61], [3.54, 8.6, 12.6], [0.71, 10.39, 12.61], [3.78, 3.54, 12.61], [3.84, 6.62, 12.62], [0.64, 13.47, 12.62], [5.36, 11.9, 12.79], [5.11, 5.06, 12.79], [5.22, 1.72, 14.02], [5.25, 8.56, 14.02], [2.31, 1.71, 14.21], [2.18, 8.55, 14.21], [2.18, 5.14, 14.54], [2.31, 11.98, 14.54], [5.25, 5.13, 14.73], [5.22, 11.97, 14.73], [5.08, 8.56, 15.94], [5.39, 1.72, 15.94], [0.68, 0.17, 16.08], [3.81, 7.01, 16.08], [3.79, 10.09, 16.08], [0.7, 3.25, 16.08], [3.56, 5.0, 16.09], [0.93, 11.84, 16.09], [0.74, 9.93, 16.09], [3.75, 3.09, 16.09], [0.9, 5.28, 16.09], [3.59, 12.12, 16.09], [3.76, 0.36, 16.09], [0.73, 7.2, 16.09], [2.07, 1.71, 16.22], [2.42, 8.55, 16.22], [5.25, 5.13, 17.46], [5.23, 11.97, 17.46], [2.19, 5.13, 17.62], [2.3, 11.98, 17.62], [5.29, 8.55, 17.97], [5.19, 1.71, 17.97], [2.24, 8.56, 18.13], [2.25, 1.71, 18.13], [5.42, 11.97, 19.38], [5.06, 5.13, 19.38], [0.59, 8.4, 19.5], [3.89, 1.56, 19.5], [3.73, 13.33, 19.5], [0.76, 6.49, 19.5], [0.76, 3.75, 19.5], [3.73, 10.6, 19.5], [3.92, 8.68, 19.51], [0.57, 1.84, 19.51], [3.69, 3.6, 19.51], [0.8, 10.44, 19.51], [0.81, 13.52, 19.51], [3.68, 6.67, 19.51], [2.4, 5.13, 19.66], [2.09, 11.97, 19.66], [2.23, 8.56, 20.86], [2.26, 1.72, 20.86], [5.3, 8.55, 21.05], [5.17, 1.71, 21.05], [5.17, 11.98, 21.39], [5.3, 5.14, 21.39], [2.26, 11.97, 21.57], [2.23, 5.13, 21.57], [2.09, 1.72, 22.78], [2.4, 8.56, 22.78], [3.68, 7.01, 22.92], [0.81, 0.17, 22.92], [0.8, 3.25, 22.93], [3.69, 10.09, 22.93], [0.57, 11.84, 22.93], [3.92, 5.0, 22.93], [3.73, 3.09, 22.93], [0.76, 9.93, 22.93], [3.89, 12.12, 22.93], [0.59, 5.28, 22.93], [0.76, 7.2, 22.93], [3.73, 0.36, 22.93], [5.06, 8.55, 23.06], [5.42, 1.71, 23.06], [2.25, 11.97, 24.31], [2.24, 5.13, 24.31], [5.19, 11.98, 24.46], [5.29, 5.13, 24.46], [2.3, 1.71, 24.81], [2.19, 8.55, 24.81], [5.23, 1.71, 24.97], [5.25, 8.56, 24.97], [2.42, 5.13, 26.22], [2.07, 11.97, 26.22], [0.73, 6.49, 26.34], [3.76, 13.33, 26.34], [3.59, 1.56, 26.34], [0.9, 8.4, 26.34], [3.75, 10.6, 26.35], [0.74, 3.75, 26.35], [0.93, 1.84, 26.35], [3.56, 8.68, 26.35], [0.7, 10.44, 26.35], [3.79, 3.6, 26.35], [3.81, 6.67, 26.35], [0.68, 13.52, 26.35], [5.39, 11.97, 26.5], [5.08, 5.13, 26.5], [5.22, 1.72, 27.7], [5.25, 8.56, 27.7], [2.31, 1.71, 27.89], [2.18, 8.55, 27.89], [2.18, 5.14, 28.23], [2.31, 11.98, 28.23], [5.25, 5.13, 28.42], [5.22, 11.97, 28.42], [5.09, 8.57, 29.72], [5.36, 1.73, 29.65], [0.67, 0.18, 29.76], [3.81, 7.0, 29.81], [3.78, 10.13, 29.85], [0.65, 3.27, 29.8], [3.53, 5.03, 29.74], [0.95, 11.86, 29.72], [0.75, 9.93, 29.8], [3.73, 3.08, 29.91], [0.91, 5.29, 29.72], [3.57, 12.13, 29.73], [3.74, 0.41, 29.98], [0.72, 7.22, 29.77], [2.01, 1.74, 29.85], [2.41, 8.56, 29.88], [5.24, 5.14, 31.06], [5.29, 12.0, 31.05], [2.11, 5.14, 31.33], [2.29, 12.01, 31.3], [5.44, 8.52, 31.83], [5.42, 1.69, 31.9], [2.06, 8.49, 31.88], [2.04, 1.71, 31.92], [5.41, 11.94, 32.86], [5.15, 5.09, 32.86], [3.81, 13.23, 33.18], [0.69, 6.39, 33.47], [0.77, 8.37, 33.6], [3.76, 1.48, 32.86], [0.68, 3.79, 33.5], [3.81, 10.65, 33.14], [3.77, 8.69, 32.85], [0.74, 1.82, 33.66], [3.81, 3.58, 33.1], [0.68, 10.49, 33.51], [0.67, 13.38, 33.58], [3.81, 6.61, 33.14], [2.47, 5.09, 33.22], [2.07, 11.94, 33.22], [2.46, 8.59, 34.36], [2.48, 1.64, 34.38], [5.04, 8.57, 34.36], [4.98, 1.65, 34.39], [5.45, 5.05, 52.58], [3.51, 1.64, 52.58], [1.48, 13.61, 51.77], [1.49, 3.35, 51.77], [4.54, 11.9, 51.85], [4.42, 1.64, 51.85], [3.63, 11.91, 51.1], [5.34, 1.64, 51.1], [2.31, 1.64, 49.61], [0.67, 5.06, 49.61], [4.48, 3.36, 48.83], [4.48, 13.62, 48.83], [1.48, 1.64, 48.78], [1.5, 5.07, 48.78], [0.65, 1.65, 47.95], [2.33, 5.07, 47.95], [5.31, 5.07, 46.58], [3.65, 1.65, 46.58], [1.49, 13.62, 45.74], [1.49, 3.36, 45.74], [4.48, 5.07, 45.74], [4.48, 1.65, 45.74], [3.65, 5.07, 44.9], [5.31, 1.65, 44.9], [2.32, 1.65, 43.53], [0.66, 5.07, 43.53], [4.48, 3.36, 42.69], [4.48, 13.62, 42.69], [1.49, 1.65, 42.69], [1.49, 5.07, 42.69], [0.66, 1.65, 41.85], [2.32, 5.07, 41.85], [5.25, 5.07, 40.31], [3.66, 1.65, 40.49], [1.5, 13.6, 39.71], [1.47, 3.36, 39.71], [4.42, 5.06, 39.48], [4.49, 1.64, 39.66], [3.58, 5.06, 38.65], [5.31, 1.62, 38.82], [2.41, 1.6, 37.6], [0.63, 5.01, 36.97], [4.35, 3.27, 36.5], [4.47, 0.04, 36.49], [1.55, 1.77, 36.83], [1.49, 5.05, 36.19], [0.66, 1.93, 36.09], [2.4, 5.08, 35.44], [5.45, 11.9, 52.58], [3.51, 8.48, 52.58], [1.48, 6.77, 51.77], [1.49, 10.19, 51.77], [4.54, 5.06, 51.85], [4.42, 8.48, 51.85], [3.63, 5.07, 51.1], [5.34, 8.48, 51.1], [2.31, 8.48, 49.61], [0.67, 11.9, 49.61], [4.48, 10.2, 48.83], [4.48, 6.78, 48.83], [1.48, 8.49, 48.78], [1.5, 11.91, 48.78], [0.65, 8.49, 47.95], [2.33, 11.91, 47.95], [5.31, 11.91, 46.58], [3.65, 8.49, 46.58], [1.49, 6.78, 45.74], [1.49, 10.2, 45.74], [4.48, 11.91, 45.74], [4.48, 8.49, 45.74], [3.65, 11.91, 44.9], [5.31, 8.49, 44.9], [2.32, 8.49, 43.53], [0.66, 11.91, 43.53], [4.48, 10.2, 42.69], [4.48, 6.78, 42.69], [1.49, 8.49, 42.69], [1.49, 11.91, 42.69], [0.66, 8.49, 41.85], [2.32, 11.91, 41.85], [5.28, 11.91, 40.33], [3.67, 8.49, 40.5], [1.48, 6.78, 39.71], [1.51, 10.21, 39.7], [4.46, 11.91, 39.49], [4.49, 8.5, 39.67], [3.65, 11.92, 38.64], [5.32, 8.5, 38.83], [2.43, 8.53, 37.6], [0.68, 11.89, 36.98], [4.47, 10.07, 36.52], [4.35, 6.85, 36.49], [1.56, 8.31, 36.85], [1.54, 11.9, 36.21], [0.68, 8.09, 36.12], [2.44, 11.91, 35.44]], "relaxed_positions_A": [[5.23, 12.0, 7.9], [5.25, 5.16, 7.9], [2.25, 12.0, 7.93], [2.23, 5.16, 7.93], [2.05, 1.74, 9.39], [2.44, 8.58, 9.39], [3.79, 7.15, 8.96], [0.7, 0.31, 8.96], [0.7, 3.18, 8.99], [3.79, 10.02, 8.99], [0.72, 11.84, 9.06], [3.76, 5.0, 9.06], [3.76, 3.04, 9.09], [0.72, 9.89, 9.09], [3.75, 12.17, 9.12], [0.73, 5.33, 9.12], [0.7, 7.28, 9.05], [3.78, 0.44, 9.05], [5.09, 8.58, 9.57], [5.39, 1.74, 9.57], [2.24, 12.02, 10.53], [2.25, 5.17, 10.53], [5.24, 11.98, 10.52], [5.23, 5.14, 10.52], [2.51, 1.6, 11.19], [1.98, 8.46, 11.19], [5.17, 1.68, 11.38], [5.3, 8.52, 11.38], [2.45, 5.07, 12.58], [2.04, 11.92, 12.58], [0.72, 6.39, 12.61], [3.77, 13.23, 12.62], [3.63, 1.47, 12.79], [0.86, 8.32, 12.79], [3.72, 10.56, 12.56], [0.76, 3.72, 12.56], [0.95, 1.76, 12.61], [3.54, 8.6, 12.6], [0.71, 10.39, 12.61], [3.78, 3.54, 12.61], [3.84, 6.62, 12.62], [0.64, 13.47, 12.62], [5.36, 11.9, 12.79], [5.11, 5.06, 12.79], [5.22, 1.72, 14.02], [5.25, 8.56, 14.02], [2.31, 1.71, 14.21], [2.18, 8.55, 14.21], [2.18, 5.14, 14.54], [2.31, 11.98, 14.54], [5.25, 5.13, 14.73], [5.22, 11.97, 14.73], [5.08, 8.56, 15.94], [5.39, 1.72, 15.94], [0.68, 0.17, 16.08], [3.81, 7.01, 16.08], [3.79, 10.09, 16.08], [0.7, 3.25, 16.08], [3.56, 5.0, 16.09], [0.93, 11.84, 16.09], [0.74, 9.93, 16.09], [3.75, 3.09, 16.09], [0.9, 5.28, 16.09], [3.59, 12.12, 16.09], [3.76, 0.36, 16.09], [0.73, 7.2, 16.09], [2.07, 1.71, 16.22], [2.42, 8.55, 16.22], [5.25, 5.13, 17.46], [5.23, 11.97, 17.46], [2.19, 5.13, 17.62], [2.3, 11.98, 17.62], [5.29, 8.55, 17.97], [5.19, 1.71, 17.97], [2.24, 8.56, 18.13], [2.25, 1.71, 18.13], [5.42, 11.97, 19.38], [5.06, 5.13, 19.38], [0.59, 8.4, 19.5], [3.89, 1.56, 19.5], [3.73, 13.33, 19.5], [0.76, 6.49, 19.5], [0.76, 3.75, 19.5], [3.73, 10.6, 19.5], [3.92, 8.68, 19.51], [0.57, 1.84, 19.51], [3.69, 3.6, 19.51], [0.8, 10.44, 19.51], [0.81, 13.52, 19.51], [3.68, 6.67, 19.51], [2.4, 5.13, 19.66], [2.09, 11.97, 19.66], [2.23, 8.56, 20.86], [2.26, 1.72, 20.86], [5.3, 8.55, 21.05], [5.17, 1.71, 21.05], [5.17, 11.98, 21.39], [5.3, 5.14, 21.39], [2.26, 11.97, 21.57], [2.23, 5.13, 21.57], [2.09, 1.72, 22.78], [2.4, 8.56, 22.78], [3.68, 7.01, 22.92], [0.81, 0.17, 22.92], [0.8, 3.25, 22.93], [3.69, 10.09, 22.93], [0.57, 11.84, 22.93], [3.92, 5.0, 22.93], [3.73, 3.09, 22.93], [0.76, 9.93, 22.93], [3.89, 12.12, 22.93], [0.59, 5.28, 22.93], [0.76, 7.2, 22.93], [3.73, 0.36, 22.93], [5.06, 8.55, 23.06], [5.42, 1.71, 23.06], [2.25, 11.97, 24.31], [2.24, 5.13, 24.31], [5.19, 11.98, 24.46], [5.29, 5.13, 24.46], [2.3, 1.71, 24.81], [2.19, 8.55, 24.81], [5.23, 1.71, 24.97], [5.25, 8.56, 24.97], [2.42, 5.13, 26.22], [2.07, 11.97, 26.22], [0.73, 6.49, 26.34], [3.76, 13.33, 26.34], [3.59, 1.56, 26.34], [0.9, 8.4, 26.34], [3.75, 10.6, 26.35], [0.74, 3.75, 26.35], [0.93, 1.84, 26.35], [3.56, 8.68, 26.35], [0.7, 10.44, 26.35], [3.79, 3.6, 26.35], [3.81, 6.67, 26.35], [0.68, 13.52, 26.35], [5.39, 11.97, 26.5], [5.08, 5.13, 26.5], [5.22, 1.72, 27.7], [5.25, 8.56, 27.7], [2.31, 1.71, 27.89], [2.18, 8.55, 27.89], [2.18, 5.14, 28.23], [2.31, 11.98, 28.23], [5.25, 5.13, 28.42], [5.22, 11.97, 28.42], [5.07, 8.56, 29.75], [5.36, 1.71, 29.62], [0.67, 0.18, 29.75], [3.79, 6.97, 29.75], [3.82, 10.16, 29.8], [0.69, 3.23, 29.84], [3.56, 5.02, 29.73], [0.94, 11.83, 29.72], [0.74, 9.95, 29.78], [3.74, 3.04, 29.86], [0.91, 5.29, 29.77], [3.58, 12.09, 29.76], [3.77, 0.38, 29.87], [0.74, 7.18, 29.82], [2.06, 1.71, 29.85], [2.45, 8.57, 29.9], [5.2, 5.13, 31.09], [5.29, 12.01, 31.08], [2.24, 5.11, 31.29], [2.24, 12.03, 31.32], [5.49, 8.6, 31.84], [5.4, 1.61, 31.85], [2.07, 8.64, 31.89], [2.15, 1.59, 31.88], [5.39, 11.97, 32.9], [5.17, 5.11, 32.94], [3.81, 13.25, 33.37], [0.78, 6.42, 33.4], [0.8, 8.37, 33.53], [3.85, 1.58, 32.99], [0.77, 3.78, 33.36], [3.8, 10.66, 33.22], [3.81, 8.68, 32.84], [0.83, 1.82, 33.51], [3.8, 3.56, 33.01], [0.7, 10.55, 33.52], [0.7, 13.39, 33.55], [3.81, 6.69, 33.09], [2.55, 5.11, 33.28], [2.1, 11.96, 33.28], [2.4, 8.58, 34.44], [2.42, 1.74, 34.45], [5.16, 8.58, 34.43], [5.16, 1.77, 34.43], [5.4, 5.24, 52.65], [3.47, 1.82, 52.64], [1.44, 13.8, 51.84], [1.45, 3.53, 51.83], [4.5, 12.09, 51.91], [4.38, 1.82, 51.91], [3.58, 12.09, 51.16], [5.3, 1.82, 51.17], [2.27, 1.82, 49.67], [0.62, 5.24, 49.67], [4.44, 3.54, 48.9], [4.44, 13.8, 48.9], [1.44, 1.83, 48.84], [1.46, 5.25, 48.84], [0.61, 1.83, 48.01], [2.29, 5.25, 48.01], [5.27, 5.25, 46.65], [3.61, 1.83, 46.65], [1.45, 13.8, 45.8], [1.45, 3.54, 45.8], [4.44, 5.25, 45.8], [4.44, 1.83, 45.8], [3.61, 5.25, 44.96], [5.27, 1.83, 44.96], [2.27, 1.83, 43.6], [0.62, 5.25, 43.6], [4.44, 3.54, 42.75], [4.44, 13.8, 42.75], [1.45, 1.83, 42.75], [1.45, 5.25, 42.75], [0.62, 1.83, 41.91], [2.27, 5.25, 41.91], [5.24, 5.27, 40.4], [3.58, 1.8, 40.69], [1.44, 13.79, 39.74], [1.54, 3.53, 39.75], [4.45, 5.3, 39.54], [4.45, 1.87, 39.9], [3.65, 5.33, 38.67], [5.31, 1.94, 39.11], [2.56, 1.76, 37.74], [0.91, 4.51, 37.11], [4.54, 3.23, 36.68], [4.23, 0.01, 36.37], [1.58, 1.48, 37.16], [1.67, 4.7, 36.26], [0.6, 1.17, 36.59], [2.5, 4.91, 35.44], [5.4, 12.08, 52.65], [3.47, 8.66, 52.64], [1.44, 6.95, 51.84], [1.45, 10.38, 51.83], [4.5, 5.24, 51.91], [4.38, 8.66, 51.91], [3.58, 5.25, 51.16], [5.3, 8.67, 51.17], [2.27, 8.66, 49.67], [0.62, 12.09, 49.67], [4.44, 10.38, 48.9], [4.44, 6.96, 48.9], [1.44, 8.67, 48.84], [1.46, 12.09, 48.84], [0.61, 8.67, 48.01], [2.29, 12.09, 48.01], [5.27, 12.09, 46.65], [3.61, 8.67, 46.65], [1.45, 6.96, 45.8], [1.45, 10.38, 45.8], [4.44, 12.09, 45.8], [4.44, 8.67, 45.8], [3.61, 12.09, 44.96], [5.27, 8.67, 44.96], [2.27, 8.67, 43.6], [0.62, 12.09, 43.6], [4.44, 10.38, 42.75], [4.44, 6.96, 42.75], [1.45, 8.67, 42.75], [1.45, 12.09, 42.75], [0.62, 8.67, 41.91], [2.27, 12.09, 41.91], [5.2, 12.1, 40.4], [3.57, 8.65, 40.59], [1.41, 6.98, 39.68], [1.43, 10.41, 39.71], [4.39, 12.09, 39.55], [4.39, 8.72, 39.74], [3.58, 12.07, 38.7], [5.21, 8.78, 38.9], [2.25, 8.86, 37.59], [0.54, 11.82, 37.08], [4.36, 10.15, 36.47], [4.03, 7.03, 36.33], [1.45, 8.15, 37.07], [1.4, 11.86, 36.3], [0.69, 7.42, 36.58], [2.3, 11.9, 35.52]], "largest_force_eV_per_A": 1.069}, "notes_on_the_results": {"warnings": ["Alone, the slab of NbO₂ has states deep in its gap, as a face that isn't fully reconstructed does. Its bare levels, the dipole and the work may therefore be far from a real surface's, and so may the line-up where the crystals hardly bond.", "The joined cell has next to no gap in r²SCAN, so the offsets depend on how the states there are filled.", "The joined cell has rearranged, moving an atom of N in KN₃ by 1.5 Å, and another search could end elsewhere.", "Relaxation hadn't settled in the joined cell (1.07 eV/Å)."]}, "run_times": ["structure search with the learned potential PET-MAD and D3 (288 atoms): 1,221 s on 16 vCPUs (AMD EPYC).", "r²SCAN+rVV10 potentials and edges of a bulk crystal in our DFT code, 2 runs (8 to 48 atoms): 4 to 22 s each on 16 vCPUs (AMD EPYC).", "HSE06 band edges of a bulk crystal in our DFT code (48 atoms): 22 s on 60 vCPUs (AMD EPYC).", "HSE06 band edges of a bulk crystal in our DFT code (8 atoms): 11 s on 16 vCPUs (AMD EPYC).", "r²SCAN+rVV10 relaxation of a slab in our DFT code, 8 runs (96 to 288 atoms): 62 to 4,345 s each on 16 vCPUs (AMD EPYC, Intel Xeon).", "r²SCAN+rVV10 single point of a slab in our DFT code, 5 runs (96 to 288 atoms): 30 to 1,085 s each on 16 vCPUs (AMD EPYC, Intel Xeon)."]}